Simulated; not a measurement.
{"material": "Pm-3m TiIr₃(100) on I4₁/a SrZnF₄(001)", "family": "metals on semiconductors and insulators", "design": {"substrate": "SrZnF4", "film": "TiIr3", "fit": 1}, "method": "One abrupt interface between two stoichiometric slabs in vacuum, at 0 K, with the film strained to the substrate. Indices are on the axes of each space group's standard setting. Each crystal was relaxed beforehand in r²SCAN+rVV10 in VASP. The learned potential PET-MAD ranked its faces and endings, and with D3 chose the arrangement, and but for magnetic metals and some other magnets set the film's thinning and inner displacements and each slab's far face, which DFT holds as they are. r²SCAN+rVV10 in our DFT code (PAW, 480 eV, dipole correction) relaxed up to 6 Å on each side of the interface, and the same atoms of each slab alone, for up to three pairs of endings. The values are those of the pair with the highest work of separation less the cost of its two cuts, which is the potential's less what the bare slabs gain in DFT. Band edges are those of the unstrained bulk crystals in HSE06, plus any spin–orbit shift from r²SCAN in VASP, lined up by the atoms' potentials in each slab's middle, and followed to the interface along any field there.", "check_against_measurements": {"summary": "The barriers were compared with published measurements on 249 pairs, whatever face was measured and with a pair's two barriers related by its measured gap, and were 0.45 eV off for electrons and 0.53 for holes (root mean square), with the largest misses on wide gaps. Their differences between two substrates under one metal beat predicting none, though for electrons only narrowly without the gaps of over 5 eV, but those between two metals on one substrate didn't: they were 0.44 eV off against 0.38, though 70% of those measured at 0.2 eV or more had the right sign. The works were compared with those of 62 pairs, mostly from liquid drops on ceramics or glass and then raised by 28% (the median by which the solid metals' calculated surface energies exceed their liquids' measured surface tensions), and were 0.76 J/m² too high on average, most of all on nitrides, SiC and diamond, and their differences were worse than predicting none (1.04 against 0.54 J/m²). The dipole is unchecked. Where two metals' barriers were calculated to differ by 0.65 eV or more, the measured difference was typically a third of that, so a ranking of metals is the calculation's, and may not hold in real contacts. The 25 electron barriers that were calculated at 0.6 eV or less, with 1.5 eV or more for holes, were 0.5 eV too low on average. About a fifth of the library was added after this comparison: most of its magnets, ordered alloys and semimetals, every crystal of over 24 atoms, and those with Pr, Nd or a noble gas. Eleven electron barriers with those metals, seven of them Cr's, were then 0.77 eV off, or 0.43 without Cr on BN, which was 2.2 eV too low. Three more were stopped unfinished.", "properties": {"electron barrier": {"bar": "missed, with an error in a change of substrate of 0.63 eV, against a bar of 0.40 and 1.31 for predicting no change", "least_change_taken_as_resolved": "0.65 eV"}, "hole barrier": {"bar": "missed, with an error in a change of substrate of 0.80 eV, against a bar of 0.40 and 1.71 for predicting no change", "least_change_taken_as_resolved": "0.8 eV"}}, "failed": {"a barrier's change between two metals on one substrate": "an error of 0.44 eV, against a bar of 0.40 and 0.38 for predicting no change", "work of separation": "an error in a change of 1.04 J/m², against a bar of 0.45 and 0.54 for predicting no change"}}, "known_limit": "Against measurements of liquid metals on crystals with a gap, this method's works of separation did worse than predicting no change. They are those of ideal, clean faces, and can be many times the measured ones, above all on diamond, SiC and nitrides. Our DFT code often warns that a k-mesh, which is shifted off Γ, lacks the crystal's symmetry. For 107 bulk crystals with that warning, the HSE06 gaps were within 0.1 eV of VASP's. Its effect on the slabs is untested.", "warnings": ["Nothing tests how far the two crystals would react in time, or whether this interface could be grown. Other faces, endings or oxygen contents can give very different values."], "caution": "Some of these results are doubtful; see the notes after them.", "substrate": {"formula": "SrZnF4", "space_group": "I4_1/a", "lattice_lengths_A": [5.427, 5.427, 11.55], "face": "(001)", "cells_in_the_ending": 1, "outer_planes_before_relaxing": "F₂, SrZn at 1.0 Å, F₂ at 2.0 Å, F₂ at 2.9 Å", "on_the_relaxed_bare_face": "each element's outermost atom lies at a depth of 0.0 Å for F, 0.9 Å for Zn and 0.9 Å for Sr", "hse06_gap_eV": 7.66, "r2scan_rvv10_gap_without_spin_orbit_coupling_eV": 5.89, "spin_orbit_coupling_included": true, "bare_ionisation_energy_eV": 9.98, "bare_electron_affinity_eV": 2.33}, "film": {"formula": "TiIr3", "space_group": "Pm-3m", "lattice_lengths_A": [3.841, 3.841, 3.841], "face": "(100)", "cells_in_the_ending": 1, "outer_planes_before_relaxing": "TiIr, Ir₂ at 1.9 Å", "on_the_relaxed_bare_face": "each element's outermost atom lies at a depth of 0.0 Å for Ir and 0.1 Å for Ti", "note": "The lattice lengths are the unstrained crystal's, and the bare levels the strained film's.", "bare_work_function_eV": 5.1}, "fit": "2 cells of TiIr₃(100) on 1 of SrZnF₄(001), with [01-1] along [100], in 29.4 Å² and 66 atoms; the film is strained by −0.1% and −0.1% in the plane and +0.1% along its normal", "values": {"electron_barrier_eV": 3.0, "hole_barrier_eV": 4.66, "work_of_separation_J_per_m2": 1.61, "shortest_distance_across_A": 1.89, "interface_dipole_eV": -0.22}, "standard_errors": {}, "definitions": {"electron_barrier_eV": "The substrate's conduction edge less the Fermi level.", "hole_barrier_eV": "The Fermi level less the substrate's valence edge.", "work_of_separation_J_per_m2": "The energy to part the interface into two relaxed slabs, with the film still strained.", "shortest_distance_across_A": "The shortest distance between an atom of the substrate and one of the film.", "interface_dipole_eV": "How far joining raises the film's levels against the substrate's, from where a common vacuum level puts them."}, "search": ["the learned potential PET-MAD, with D3's dispersion, relaxed 32 placings of 2 pairs of endings, and has a work of separation of 1.80 J/m² for this one", "SrZnF₄ ends, before relaxing and in one cell of its face, in F₂, SrZn at 1.0 Å, F₂ at 2.0 Å, F₂ at 2.9 Å", "TiIr₃ ends, before relaxing and in one cell of its face, in TiIr, Ir₂ at 1.9 Å"], "other_endings": ["in the same DFT with TiIr₃ ending in Ir₂, TiIr at 1.9 Å, which ranks 0.95 J/m² behind: electron barrier 1.84 eV, hole barrier 5.82 eV, dipole +0.98 eV and work of separation 0.70 J/m², with a bare work function of 5.14 eV for TiIr₃ and Ir–F nearest across (its joined cell's furthest atom, of F, moved 0.31 Å)"], "bonding": "shortest distance across 1.89 Å (Ti–F, the film's atom first); contacts within 1.17 times their covalent radii and 0.7 Å of both atoms' shortest: Ti–F 6.8 per nm² at 1.89–1.90 Å, Ir–Zn 3.4 per nm² at 2.53 Å, Ir–Sr 3.4 per nm² at 3.15 Å", "structure": {"cell_A": [[5.427, 0.0, 0.0], [0.0, 5.427, 0.0], [0.0, 0.0, 44.8]], "symbols": "F F Sr Zn F F F F Sr Zn F F F F Sr Zn F F F F Sr Zn F F F F Sr Zn F F F F Sr Zn F F F F Sr Zn F F Ir Ir Ti Ir Ir Ir Ti Ir Ir Ir Ti Ir Ir Ir Ti Ir Ir Ir Ti Ir Ir Ir Ti Ir", "substrate_atoms": 42, "positions_from_the_learned_potential_A": [[1.06, 4.15, 7.1], [4.37, 1.28, 7.1], [2.71, 2.71, 8.06], [5.43, 5.43, 8.0], [4.06, 4.49, 9.01], [1.38, 0.93, 9.0], [1.4, 3.59, 9.97], [4.04, 1.83, 9.97], [2.71, 5.42, 10.93], [5.43, 2.71, 10.94], [4.53, 4.09, 11.93], [0.9, 1.33, 11.93], [3.62, 1.35, 12.83], [1.8, 4.08, 12.83], [0.0, 0.0, 13.83], [2.71, 2.71, 13.83], [1.35, 1.8, 14.84], [4.08, 3.62, 14.84], [4.08, 0.91, 15.72], [1.35, 4.52, 15.72], [0.0, 2.71, 16.72], [2.71, 0.0, 16.72], [1.8, 1.37, 17.72], [3.62, 4.06, 17.72], [0.91, 4.06, 18.61], [4.52, 1.37, 18.61], [2.71, 2.71, 19.61], [0.0, 0.0, 19.61], [4.06, 4.52, 20.61], [1.37, 0.91, 20.61], [1.38, 3.64, 21.51], [4.03, 1.8, 21.51], [2.71, 5.43, 22.52], [5.41, 2.73, 22.43], [4.55, 4.11, 23.47], [0.82, 1.29, 23.4], [3.48, 1.49, 24.45], [1.81, 3.92, 24.48], [0.02, 0.03, 25.21], [2.67, 2.7, 25.75], [0.15, 2.39, 26.16], [3.32, 5.01, 26.27], [1.69, 1.02, 37.7], [4.4, 1.03, 37.7], [0.33, 2.38, 35.87], [0.33, 5.1, 35.89], [1.69, 1.03, 33.94], [4.4, 1.03, 33.94], [0.33, 2.38, 32.05], [0.32, 5.09, 32.02], [1.69, 1.03, 30.16], [4.4, 1.04, 30.06], [0.28, 2.4, 28.06], [0.42, 5.12, 28.32], [4.41, 3.74, 37.7], [1.69, 3.74, 37.7], [3.05, 5.1, 35.87], [3.05, 2.38, 35.89], [4.4, 3.74, 33.94], [1.69, 3.74, 33.94], [3.04, 5.1, 32.04], [3.06, 2.39, 32.02], [4.4, 3.73, 30.04], [1.69, 3.73, 30.14], [3.09, 5.09, 28.13], [2.94, 2.38, 28.24]], "relaxed_positions_A": [[1.06, 4.15, 7.1], [4.37, 1.28, 7.1], [2.71, 2.71, 8.06], [5.43, 5.43, 8.0], [4.06, 4.49, 9.01], [1.38, 0.93, 9.0], [1.4, 3.59, 9.97], [4.04, 1.83, 9.97], [2.71, 5.42, 10.93], [5.43, 2.71, 10.94], [4.53, 4.09, 11.93], [0.9, 1.33, 11.93], [3.62, 1.35, 12.83], [1.8, 4.08, 12.83], [0.0, 0.0, 13.83], [2.71, 2.71, 13.83], [1.35, 1.8, 14.84], [4.08, 3.62, 14.84], [4.08, 0.91, 15.72], [1.35, 4.52, 15.72], [0.0, 2.71, 16.72], [2.71, 0.0, 16.72], [1.8, 1.37, 17.72], [3.62, 4.06, 17.72], [0.91, 4.06, 18.61], [4.52, 1.37, 18.61], [2.71, 2.71, 19.61], [0.0, 0.0, 19.61], [4.06, 4.52, 20.61], [1.37, 0.91, 20.61], [1.36, 3.64, 21.49], [4.05, 1.8, 21.49], [2.72, 5.42, 22.52], [5.42, 2.73, 22.47], [4.55, 4.12, 23.46], [0.85, 1.28, 23.4], [3.53, 1.5, 24.4], [1.8, 3.89, 24.4], [0.05, 0.01, 25.22], [2.7, 2.7, 25.72], [0.1, 2.47, 26.09], [3.29, 5.01, 26.19], [1.68, 1.02, 37.68], [4.39, 1.03, 37.68], [0.32, 2.38, 35.85], [0.32, 5.09, 35.88], [1.68, 1.02, 33.93], [4.39, 1.02, 33.93], [0.3, 2.38, 32.02], [0.32, 5.09, 32.02], [1.68, 1.04, 30.14], [4.37, 1.04, 30.06], [0.35, 2.44, 27.97], [0.37, 5.14, 28.34], [4.39, 3.73, 37.68], [1.68, 3.74, 37.68], [3.03, 5.1, 35.85], [3.03, 2.38, 35.88], [4.39, 3.74, 33.93], [1.67, 3.74, 33.93], [3.04, 5.1, 32.0], [3.04, 2.39, 32.04], [4.37, 3.73, 30.03], [1.68, 3.72, 30.11], [3.0, 5.02, 28.05], [2.95, 2.35, 28.21]], "largest_force_eV_per_A": 0.062}, "notes_on_the_results": {"warnings": ["The joined cell has rearranged, moving an atom of F in SrZnF₄ by 1.6 Å, and another search could end elsewhere.", "The crystals have begun to react or mix, and the values include that. These atoms have lost at least half of their shortest bonds to their own crystal, and are bonded to the other: 1 F of SrZnF₄ (from Zn to Ti)."]}, "run_times": ["structure search with the learned potential PET-MAD and D3 (66 atoms): 138 s on 16 vCPUs (AMD EPYC).", "r²SCAN+rVV10 potentials and edges of a bulk crystal in our DFT code (12 atoms): 11 s on 16 vCPUs (Intel Xeon).", "HSE06 band edges of a bulk crystal in our DFT code (12 atoms): 19 s on 16 vCPUs (AMD EPYC).", "r²SCAN+rVV10 relaxation of a slab in our DFT code, 5 runs (24 to 66 atoms): 45 to 322 s each on 16 vCPUs (Intel Xeon).", "r²SCAN+rVV10 single point of a slab in our DFT code, 5 runs (24 to 66 atoms): 27 to 277 s each on 16 vCPUs (Intel Xeon)."]}